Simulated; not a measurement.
{"formula": "CaMg4Ge3", "space_group": "P4/mmm", "property": "orbital make-up of the electronic states", "method": {"name": "r²SCAN, with Löwdin's projections of the states", "program": "our DFT code", "known_error": "In our tests on 61 crystals, our DFT code and VASP agreed within 0.05 eV on a centre and 1 point on a share nine times in ten, but another choice of orbitals often changes a share by 10 to 60% of itself, and typically moves a centre by 0.1 eV, or by 0.3 for an early metal's d and 0.7 for a metal's p."}, "notes": ["Our DFT code projects the states on free atoms' orbitals, made orthogonal by Löwdin's method, and our own script averages over energy, so counts and shares are approximate.", "A shell's centre is the mean energy of the middle 80% of its filled states, over all its element's atoms, and its marks are the means around their 10% and 90% points. Its count includes its share of the bonds, so a formally empty shell has one too.", "Energies are from the Fermi level, and states are counted down to −17 eV. A shell may have gaps between its marks, so its centre is a mean and needn't be a level. Weight in a distant band can pull a mark far out, and the centre too.", "Densities of states are of both spins, and are converged to about 5%, except beside narrow peaks and in dips. Those at the Fermi level are averaged over about 0.1 eV, so beside a steep edge they take in its tail.", "The rest of the states lies in shells that aren't named, such as most elements' outer s, or in no orbital, as between the atoms. Most metals' empty p shells aren't projected on, so their neighbours' counts and shares take in part of that weight.", "The empty d shell of Ca is projected on for the shares, and not for the counts.", "The d shell of Ca is wide enough to take in part of the neighbours' states, so its weight at the Fermi level can be too high."], "values": {"filled_shells": {"Ge 4s": {"electrons_per_atom": 1.6, "centre_eV": -8.95, "lower_mark_eV": -10.3, "upper_mark_eV": -5.2}, "Ge 4p": {"electrons_per_atom": 4.3, "centre_eV": -2.73, "lower_mark_eV": -5.0, "upper_mark_eV": -0.9}}, "states_at_the_fermi_level_per_eV_per_atom": 0.17, "mean_states_per_eV_per_atom_in_ranges_from_the_fermi_level": {"−1.5 to 0 eV": 0.26, "−0.3 to 0 eV": 0.19, "0 to 0.3 eV": 0.1, "0 to 1.5 eV": 0.29}, "shares_at_the_fermi_level_percent": {"Ge 4p": 62, "Ca 3d": 10, "Ge 4s": 3, "the rest": 26}, "states_at_the_fermi_level_per_eV_per_atom_of_its_element": {"Ca 3d": 0.13, "Ge 4s": 0.011, "Ge 4p": 0.28}}, "structure": {"cell": {"a": 4.467, "c": 8.778}, "sites": [["Ca", "1a", 0, 0, 0], ["Mg", "4i", 0, 0.5, 0.3172], ["Ge", "1b", 0, 0, 0.5], ["Ge", "2h", 0.5, 0.5, 0.1424]], "relaxed_in": "r²SCAN", "starting_structure": "a guess, made by putting other elements into another crystal's structure, and relaxing or resizing it with learned potentials"}, "ground_state": {"method": "r²SCAN", "program": "our DFT code", "energy_above_hull_meV_per_atom": 37, "magnetic_order": "none"}, "notes_on_the_results": {"notes": ["Within 1.5 eV of the Fermi level the density of states, per eV and atom and averaged over about 0.1 eV, is highest (0.52) at +1.05 eV. Within 1.5 eV of the Fermi level it is lowest (0.094) at +0.20 eV."]}, "run_times": {"this_property": ["Our DFT code, r²SCAN single point with density of states, 2 runs (8 atoms, 256 k-points, 1,800-point k-mesh for the density of states): 12 to 15 s each on 16 vCPUs (AMD EPYC).", "Of these, the runs added for the analysis of the shells (methods run: r²SCAN) used 4.0 vCPU-minutes.", "Of these, the runs added for the analysis of the Fermi level (methods run: r²SCAN) used 3.2 vCPU-minutes.", "A calculation may also rest on runs that weren't added for it."]}}